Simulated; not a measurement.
{"formula": "CmOBr", "space_group": "P4/nmm", "property": "Bader charges", "method": {"name": "r²SCAN+rVV10, with Bader's analysis of the density", "program": "our DFT code", "known_error": "In our tests on over 100 crystals, our DFT code's and VASP's mean charges of an element differed by 0.01 e in the median, and by about 0.3 e at most, in perchlorates, where our DFT code's match a calculation with all the electrons."}, "notes": ["A Bader charge is not an oxidation state: in a salt it's usually smaller, and in an alloy it also counts how the atoms share the space.", "Our own script averages the atoms' charges, and gives any maximum of the density on a bond between two like atoms of a non-metal or metalloid to those atoms.", "The values leave out spin–orbit coupling.", "The remaining notes are on the crystal's structure and ground state.", "Nearly all the compounds of Cm from which the hull is built are copies of like elements' compounds, so a missing competing phase is likelier than usual.", "The gap in r²SCAN+rVV10 is typically 20 to 30% too narrow, by our tests.", "With spin–orbit coupling a gap in r²SCAN+rVV10 is usually too narrow, so it needn't be nearer the real one than the gap without.", "r²SCAN+rVV10 can choose the wrong magnetic order, or give one to a crystal that really has none."], "caution": "The crystal's structure or ground state is in some doubt; see the notes after the results.", "structure": {"origin_choice": 2, "cell": {"a": 3.953, "c": 7.832}, "sites": [["Cm", "2c", 0.25, 0.25, 0.1531], ["O", "2a", 0.75, 0.25, 0], ["Br", "2c", 0.25, 0.25, 0.6502]], "relaxed_in": "r²SCAN+rVV10", "starting_structure": "a guess, made by putting other elements into another crystal's structure, with its cell estimated from like compounds, by learned potentials and a fit to DFT's volumes"}, "values": {"mean_charges_e": {"Cm": 2.05, "O": -1.32, "Br": -0.73}, "mean_basin_volumes_Å3": {"Cm": 18.1, "O": 11.8, "Br": 31.3}}, "ground_state": {"method": "r²SCAN+rVV10", "program": "our DFT code", "energy_above_hull_meV_per_atom": 0, "magnetic_order": "antiferromagnetic"}, "notes_on_the_results": {"notes": ["The remaining notes are on the crystal's structure and ground state.", "In rougher runs, whose k-points may differ, another magnetic order lies only 0.5 meV per Cm above the one that is given, and has a gap in r²SCAN+rVV10 that is about 0.5 eV wider."]}, "run_times": {"this_property": ["Our DFT code, r²SCAN+rVV10 single point with Bader charges (6 atoms, 294 k-points, spin-polarised): 63 s on 4 vCPUs (Intel Xeon)."]}}